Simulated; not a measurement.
{"formula": "LaBe3As3", "space_group": "Pnma", "property": "orbital make-up of the electronic states", "method": {"name": "r²SCAN, with Löwdin's projections of the states", "program": "our DFT code", "known_error": "In our tests on 61 crystals, our DFT code and VASP agreed within 0.05 eV on a centre and 1 point on a share nine times in ten, but another choice of orbitals often changes a share by 10 to 60% of itself, and typically moves a centre by 0.1 eV, or by 0.3 for an early metal's d and 0.7 for a metal's p."}, "notes": ["Our DFT code projects the states on free atoms' orbitals, made orthogonal by Löwdin's method, and our own script averages over energy, so counts and shares are approximate.", "A shell's centre is the mean energy of the middle 80% of its filled states, over all its element's atoms, and its marks are the means around their 10% and 90% points. Its count includes its share of the bonds, so a formally empty shell has one too.", "Energies are from the Fermi level, and states are counted down to −12 eV, or −17 for La 5d, As 4s and As 4p. A shell may have gaps between its marks, so its centre is a mean and needn't be a level. Weight in a distant band can pull a mark far out, and the centre too.", "Densities of states are of both spins, and are converged to about 5%, except beside narrow peaks and in dips. Those at the Fermi level are averaged over about 0.1 eV, so beside a steep edge they take in its tail.", "The rest of the states lies in shells that aren't named, such as most elements' outer s, or in no orbital, as between the atoms. Most metals' empty p shells aren't projected on, so their neighbours' counts and shares take in part of that weight.", "The d shell of La is wide enough to take in part of the neighbours' states, so its weight in the filled states and at the Fermi level can be too high.", "The f shell of La is empty in the free atom, so its count is mixed in from other states, and its weight in the filled states and at the Fermi level depends much on the projection."], "caution": "The crystal's structure or ground state is in some doubt; see the notes after the results.", "structure": {"cell": {"a": 11.869, "b": 3.86, "c": 11.008}, "sites": [["La", "4c", 0.1628, 0.25, 0.0593], ["Be", "4c", 0.0493, 0.25, 0.7581], ["Be", "4c", 0.209, 0.25, 0.3553], ["Be", "4c", 0.4366, 0.25, 0.9628], ["As", "4c", 0.128, 0.25, 0.5597], ["As", "4c", 0.3589, 0.25, 0.7743], ["As", "4c", 0.4036, 0.25, 0.3588]], "relaxed_in": "r²SCAN", "starting_structure": "a guess, made by putting other elements into another crystal's structure, and relaxing or resizing it with learned potentials"}, "values": {"filled_shells": {"La 5d": {"electrons_per_atom": 1.8, "centre_eV": null, "lower_mark_eV": null, "upper_mark_eV": -1.2}, "La 4f": {"electrons_per_atom": 0.2, "centre_eV": -1.97, "lower_mark_eV": -5.1, "upper_mark_eV": -0.7}, "As 4s": {"electrons_per_atom": 1.3, "centre_eV": -11.09, "lower_mark_eV": -12.2, "upper_mark_eV": -7.2}, "As 4p": {"electrons_per_atom": 3.6, "centre_eV": -3.06, "lower_mark_eV": -5.4, "upper_mark_eV": -1.1}}, "states_at_the_fermi_level_per_eV_per_atom": 0.017, "mean_states_per_eV_per_atom_in_ranges_from_the_fermi_level": {"−1.5 to 0 eV": 0.27, "−0.3 to 0 eV": 0.033, "0 to 0.3 eV": 0.029, "0 to 1.5 eV": 0.14}, "shares_at_the_fermi_level_percent": {"As 4p": 42, "La 5d": 38, "La 4f": 5, "As 4s": 1, "the rest": 14}, "states_at_the_fermi_level_per_eV_per_atom_of_its_element": {"La 5d": 0.046, "La 4f": 0.006, "As 4s": 0.001, "As 4p": 0.017}}, "ground_state": {"method": "r²SCAN", "program": "our DFT code", "energy_above_hull_meV_per_atom": 0, "magnetic_order": "none"}, "notes_on_the_results": {"notes": ["Part of La 5d lies far down, among the s bands, which pull its lower mark down to −9.4 eV, and can pull its centre too, which comes out at −3.49 eV, so neither is given as a value.", "Within 1.5 eV of the Fermi level the density of states, per eV and atom and averaged over about 0.1 eV, is highest (0.64) at the lower end of that range. Within 1.5 eV of the Fermi level it is lowest (0.013) at −0.05 eV.", "The remaining notes are on the crystal's structure and ground state.", "The ground state's bands, in r²SCAN, touch or overlap only slightly, and that functional can close a real gap."]}, "run_times": {"this_property": ["Our DFT code, r²SCAN single point with density of states (28 atoms, 108 k-points, 612-point k-mesh for the density of states): 3.0 min on 16 vCPUs (Intel Xeon)."]}}